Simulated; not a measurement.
{"formula": "Fr2SiTe3", "space_group": "C2/m", "property": "orbital make-up of the electronic states", "method": {"name": "r²SCAN+rVV10, with Löwdin's projections of the states", "program": "our DFT code", "known_error": "In our tests on 61 crystals, our DFT code and VASP agreed within 0.05 eV on a centre and 1 point on a share nine times in ten, but another choice of orbitals often changes a share by 10 to 60% of itself, and typically moves a centre by 0.1 eV, or by 0.3 for an early metal's d and 0.7 for a metal's p."}, "notes": ["Our DFT code projects the states on free atoms' orbitals, made orthogonal by Löwdin's method, and our own script averages over energy, so counts and shares are approximate.", "A shell's centre is the mean energy of the middle 80% of its filled states, over all its element's atoms, and its marks are the means around their 10% and 90% points. Its count includes its share of the bonds, so a formally empty shell has one too.", "Energies are from the valence-band top, and states are counted down to −17 eV. A shell may have gaps between its marks, so its centre is a mean and needn't be a level. Weight in a distant band can pull a mark far out, and the centre too.", "The shares of the highest filled and the lowest empty state are means over any states that are degenerate with them. Those within 0.3 eV can differ, since a flatter band nearby can outweigh that state.", "These states are calculated without spin–orbit coupling, which would split Te 5p.", "The remaining notes are on the crystal's structure and ground state.", "Nearly all the compounds of Fr from which the hull is built are copies of like elements' compounds, so a missing competing phase is likelier than usual.", "The gap in r²SCAN+rVV10 is typically 20 to 30% too narrow, by our tests."], "caution": "Some of these results are doubtful; see the notes after them.", "values": {"filled_shells": {"Si 3p": {"electrons_per_atom": 2.5, "centre_eV": null, "lower_mark_eV": null, "upper_mark_eV": -2.3}, "Te 5s": {"electrons_per_atom": 1.8, "centre_eV": -10.09, "lower_mark_eV": -11.8, "upper_mark_eV": -5.7}, "Te 5p": {"electrons_per_atom": 4.7, "centre_eV": -1.41, "lower_mark_eV": -4.6, "upper_mark_eV": -0.3}}, "shares_within_0.3_eV_of_the_valence_band_top_percent": {"Te 5p": 96, "the rest": 4}, "shares_within_0.3_eV_of_the_conduction_band_bottom_percent": {"Te 5p": 45, "Si 3p": 13, "the rest": 42}, "shares_of_the_highest_filled_state_percent": {"Te 5p": 98, "the rest": 2}, "shares_of_the_lowest_empty_state_percent": {"Te 5p": 38, "Si 3p": 13, "the rest": 48}}, "structure": {"cell": {"a": 14.841, "b": 7.911, "c": 10.896, "beta": 122.09}, "sites": [["Fr", "4i", 0.0895, 0, 0.3627], ["Fr", "4i", 0.2955, 0, 0.173], ["Si", "4i", 0.3875, 0, 0.8188], ["Te", "4g", 0, 0.2618, 0], ["Te", "4i", 0.2055, 0, 0.7705], ["Te", "4i", 0.3997, 0, 0.6022]], "relaxed_in": "r²SCAN+rVV10", "starting_structure": "a guess, made by putting other elements into another crystal's structure, with its cell estimated from like compounds, by learned potentials and a fit to DFT's volumes"}, "ground_state": {"method": "r²SCAN+rVV10", "program": "our DFT code", "energy_above_hull_meV_per_atom": 0, "magnetic_order": "none"}, "notes_on_the_results": {"notes": ["Part of Si 3p lies far down, among the s bands, which pull its lower mark down to −10.5 eV, and can pull its centre too, which comes out at −4.57 eV, so neither is given as a value.", "The rest of the states lies in shells that aren't named, such as most elements' outer s, or in no orbital, as between the atoms. At the conduction-band bottom it is so large that the named shells are a poor description. Most metals' empty p shells aren't projected on, so their neighbours' counts and shares take in part of that weight."]}, "run_times": {"this_property": ["Our DFT code, r²SCAN+rVV10 single point with density of states (12 atoms, 4×4×4 k-mesh, 9×9×9 k-mesh for the density of states): 92 s on 16 vCPUs (Intel Xeon)."]}}